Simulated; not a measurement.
{"material": "P6₃mc MoN(11-20) on C2/c Nb₂O₅(100)", "family": "metals on semiconductors and insulators", "design": {"substrate": "Nb2O5", "film": "MoN", "fit": 1}, "method": "One abrupt interface between two stoichiometric slabs in vacuum, at 0 K, with the film strained to the substrate. Indices are on the axes of each space group's standard setting. Each crystal was relaxed beforehand in r²SCAN+rVV10 in VASP. The learned potential PET-MAD ranked its faces and endings, and with D3 chose the arrangement, and but for magnetic metals and some other magnets set the film's thinning and inner displacements and each slab's far face, which DFT holds as they are. r²SCAN+rVV10 in our DFT code (PAW, 480 eV, dipole correction) relaxed up to 6 Å on each side of the interface, and the same atoms of each slab alone, for up to three pairs of endings. The values are those of the pair with the highest work of separation less the cost of its two cuts, which is the potential's less what the bare slabs gain in DFT. Band edges are those of the unstrained bulk crystals in HSE06, plus any spin–orbit shift from r²SCAN in VASP, lined up by the atoms' potentials in each slab's middle, and followed to the interface along any field there.", "check_against_measurements": {"summary": "The barriers were compared with published measurements on 249 pairs, whatever face was measured and with a pair's two barriers related by its measured gap, and were 0.45 eV off for electrons and 0.53 for holes (root mean square), with the largest misses on wide gaps. Their differences between two substrates under one metal beat predicting none, though for electrons only narrowly without the gaps of over 5 eV, but those between two metals on one substrate didn't: they were 0.44 eV off against 0.38, though 70% of those measured at 0.2 eV or more had the right sign. The works were compared with those of 62 pairs, mostly from liquid drops on ceramics or glass and then raised by 28% (the median by which the solid metals' calculated surface energies exceed their liquids' measured surface tensions), and were 0.76 J/m² too high on average, most of all on nitrides, SiC and diamond, and their differences were worse than predicting none (1.04 against 0.54 J/m²). The dipole is unchecked. Where two metals' barriers were calculated to differ by 0.65 eV or more, the measured difference was typically a third of that, so a ranking of metals is the calculation's, and may not hold in real contacts. The 25 electron barriers that were calculated at 0.6 eV or less, with 1.5 eV or more for holes, were 0.5 eV too low on average. About a fifth of the library was added after this comparison: most of its magnets, ordered alloys and semimetals, every crystal of over 24 atoms, and those with Pr, Nd or a noble gas. Eleven electron barriers with those metals, seven of them Cr's, were then 0.77 eV off, or 0.43 without Cr on BN, which was 2.2 eV too low. Three more were stopped unfinished.", "properties": {"electron barrier": {"bar": "missed, with an error in a change of substrate of 0.63 eV, against a bar of 0.40 and 1.31 for predicting no change", "least_change_taken_as_resolved": "0.65 eV"}, "hole barrier": {"bar": "missed, with an error in a change of substrate of 0.80 eV, against a bar of 0.40 and 1.71 for predicting no change", "least_change_taken_as_resolved": "0.8 eV"}}, "failed": {"a barrier's change between two metals on one substrate": "an error of 0.44 eV, against a bar of 0.40 and 0.38 for predicting no change", "work of separation": "an error in a change of 1.04 J/m², against a bar of 0.45 and 0.54 for predicting no change"}}, "known_limit": "Against measurements of liquid metals on crystals with a gap, this method's works of separation did worse than predicting no change. They are those of ideal, clean faces, and can be many times the measured ones, above all on diamond, SiC and nitrides. Our DFT code often warns that a k-mesh, which is shifted off Γ, lacks the crystal's symmetry. For 107 bulk crystals with that warning, the HSE06 gaps were within 0.1 eV of VASP's. Its effect on the slabs is untested.", "warnings": ["Nothing tests whether the two crystals would react, or whether this interface could be grown. Other faces, endings or oxygen contents can give very different values."], "caution": "Some of these results are doubtful; see the notes after them.", "substrate": {"formula": "Nb2O5", "space_group": "C2/c", "lattice_lengths_A": [12.77, 4.868, 5.545], "face": "(100)", "cells_in_the_ending": 1, "outer_planes_before_relaxing": "O₂, Nb₂ at 0.8 Å, O₂ at 1.2 Å, O₂ at 2.5 Å", "hse06_gap_eV": 4.11, "r2scan_rvv10_gap_without_spin_orbit_coupling_eV": 3.09, "spin_orbit_coupling_included": true, "bare_ionisation_energy_eV": 8.83, "bare_electron_affinity_eV": 4.72}, "film": {"formula": "MoN", "space_group": "P6_3mc", "lattice_lengths_A": [5.733, 5.733, 5.637], "face": "(11-20)", "cells_in_the_ending": 1, "outer_planes_before_relaxing": "Mo₄N₄, Mo₄N₄ at 1.4 Å, Mo₄N₄ at 2.9 Å", "note": "The lattice lengths are the unstrained crystal's, and the bare levels the strained film's.", "bare_work_function_eV": 4.04}, "fit": "1 cell of MoN(11-20) on 2 of Nb₂O₅(100), with [0001] along [001], in 54.0 Å² and 164 atoms; the film is strained by −1.6% and −2.0% in the plane and +2.3% along its normal", "values": {"electron_barrier_eV": 0.56, "hole_barrier_eV": 3.55, "work_of_separation_J_per_m2": 2.47, "shortest_distance_across_A": 2.01, "interface_dipole_eV": -1.24}, "standard_errors": {"work_of_separation_J_per_m2": 0.02, "interface_dipole_eV": 0.02}, "definitions": {"electron_barrier_eV": "The substrate's conduction edge less the Fermi level.", "hole_barrier_eV": "The Fermi level less the substrate's valence edge.", "work_of_separation_J_per_m2": "The energy to part the interface into two relaxed slabs, with the film still strained.", "shortest_distance_across_A": "The shortest distance between an atom of the substrate and one of the film.", "interface_dipole_eV": "How far joining raises the film's levels against the substrate's, from where a common vacuum level puts them.", "standard_errors": "Rough allowances for tied endings, a field in a slab, charge in r²SCAN's bands or a semimetal's gap on the k-mesh. They aren't statistical, and leave out the method's own error."}, "search": ["the learned potential PET-MAD, with D3's dispersion, relaxed 48 placings of 3 pairs of endings, and has a work of separation of 2.62 J/m² for this one", "Nb₂O₅ ends, before relaxing and in one cell of its face, in O₂, Nb₂ at 0.8 Å, O₂ at 1.2 Å, O₂ at 2.5 Å", "MoN ends, before relaxing and in one cell of its face, in Mo₄N₄, Mo₄N₄ at 1.4 Å, Mo₄N₄ at 2.9 Å"], "other_endings": ["in the same DFT with MoN ending in Mo₄N₄, Mo₄N₄ at 1.5 Å, Mo₄N₄ at 3.0 Å, which ranks 0.04 J/m² behind: electron barrier 0.57 eV, hole barrier 3.54 eV, dipole −1.28 eV and work of separation 2.43 J/m² (its joined cell's furthest atom, of Mo, moved 0.42 Å; less sure, for states deep in a bare slab's gap and a slab that may have changed form)", "in the same DFT with MoN ending in Mo₂N₂, Mo₄N₄ at 1.5 Å, Mo₄N₄ at 3.0 Å, which ranks 1.00 J/m² behind: electron barrier 0.39 eV, hole barrier 3.72 eV, dipole −0.79 eV and work of separation 1.50 J/m² (its joined cell's furthest atom, of Mo, moved 0.47 Å; less sure, for states deep in a bare slab's gap and a slab that may have changed form)", "another pair of endings ties with the first, in this ranking or in the potential's alone, so its values could have come first"], "bonding": "shortest distance across 2.01 Å (Mo–O, the film's atom first); contacts within 1.17 times their covalent radii and 0.7 Å of both atoms' shortest: Mo–O 7.4 per nm² at 2.01–2.06 Å, N–Nb 7.4 per nm² at 2.12–2.44 Å", "structure": {"cell_A": [[0.0, 5.545, 0.0], [-9.736, 0.0, 0.0], [0.0, 0.0, 46.08]], "symbols": "O O Nb Nb O O O O O O Nb Nb O O O O Nb Nb O O O O O O Nb Nb O O O O Nb Nb O O O O O O Nb Nb O O O O Nb Nb O O O O O O Nb Nb O O O O Nb Nb O O O O O O Nb Nb O O O O Nb Nb O O O O O O Nb Nb O O Mo Mo N N N N Mo Mo Mo Mo Mo Mo N N N N Mo Mo N N N N Mo Mo Mo Mo Mo Mo N N N N Mo Mo N N N N Mo Mo Mo Mo Mo Mo N N N N Mo Mo N N N N Mo Mo Mo Mo Mo Mo N N N N Mo Mo N N N N Mo Mo Mo Mo Mo Mo N N N N", "substrate_atoms": 84, "positions_from_the_learned_potential_A": [[-4.73, 5.12, 6.86], [-0.14, 2.35, 6.86], [-3.79, 3.54, 7.66], [-1.09, 0.77, 7.66], [-2.54, 2.12, 7.64], [-2.33, 4.9, 7.64], [-0.51, 0.87, 9.45], [-4.36, 3.64, 9.45], [-2.15, 2.78, 10.78], [-2.72, 0.01, 10.79], [-1.18, 1.32, 11.19], [-3.68, 4.09, 11.19], [-0.35, 4.97, 11.99], [-4.52, 2.2, 11.99], [-2.08, 1.14, 13.08], [-2.79, 3.91, 13.08], [-1.26, 4.81, 13.9], [-3.61, 2.03, 13.9], [-0.28, 3.34, 14.28], [-4.59, 0.57, 14.28], [-2.92, 2.5, 15.62], [-1.95, 5.27, 15.62], [-4.59, 4.43, 16.96], [-0.28, 1.66, 16.96], [-3.61, 2.97, 17.34], [-1.26, 0.19, 17.34], [-2.79, 1.09, 18.16], [-2.08, 3.86, 18.16], [-4.52, 2.8, 19.28], [-0.36, 0.03, 19.28], [-3.67, 0.89, 20.01], [-1.2, 3.67, 20.03], [-2.73, 4.98, 20.47], [-2.14, 2.21, 20.48], [-0.57, 4.16, 21.83], [-4.34, 1.37, 21.81], [-2.14, 0.47, 23.41], [-2.73, 3.22, 23.42], [-1.24, 4.35, 23.54], [-3.68, 1.56, 23.51], [-0.26, 2.71, 24.3], [-4.61, 5.46, 24.31], [-9.59, 5.12, 6.86], [-5.01, 2.35, 6.86], [-8.66, 3.54, 7.66], [-5.95, 0.77, 7.66], [-7.41, 2.12, 7.64], [-7.2, 4.9, 7.64], [-5.38, 0.87, 9.45], [-9.22, 3.64, 9.45], [-7.02, 2.78, 10.78], [-7.58, 0.01, 10.79], [-6.05, 1.32, 11.19], [-8.55, 4.09, 11.19], [-5.22, 4.97, 11.99], [-9.38, 2.2, 11.99], [-6.95, 1.14, 13.08], [-7.65, 3.91, 13.08], [-6.13, 4.81, 13.9], [-8.48, 2.03, 13.9], [-5.14, 3.34, 14.28], [-9.46, 0.57, 14.28], [-7.79, 2.5, 15.62], [-6.82, 5.27, 15.62], [-9.46, 4.43, 16.96], [-5.14, 1.66, 16.96], [-8.48, 2.97, 17.34], [-6.13, 0.19, 17.34], [-7.65, 1.09, 18.16], [-6.95, 3.86, 18.16], [-9.39, 2.8, 19.28], [-5.22, 0.03, 19.28], [-8.54, 0.89, 20.01], [-6.07, 3.67, 20.03], [-7.6, 4.98, 20.47], [-7.01, 2.21, 20.47], [-5.43, 4.13, 21.84], [-9.2, 1.37, 21.81], [-7.02, 0.43, 23.43], [-7.61, 3.2, 23.42], [-6.1, 4.3, 23.55], [-8.53, 1.54, 23.51], [-5.12, 2.67, 24.33], [-9.47, 5.49, 24.32], [-7.2, 2.87, 39.03], [-2.35, 0.13, 39.02], [-0.81, 1.54, 39.22], [-8.7, 4.24, 39.21], [-5.67, 1.47, 39.22], [-3.83, 4.32, 39.2], [-2.28, 2.91, 38.98], [-7.16, 0.1, 38.98], [-4.76, 2.89, 38.07], [-4.78, 0.12, 37.72], [-9.62, 0.12, 38.07], [-9.64, 2.89, 37.72], [-1.51, 4.34, 37.73], [-8.02, 1.51, 37.75], [-6.38, 4.21, 37.72], [-3.15, 1.51, 37.75], [-2.26, 2.88, 36.34], [-7.13, 0.13, 36.35], [-5.54, 1.6, 36.36], [-3.99, 4.17, 36.34], [-0.67, 1.41, 36.37], [-8.86, 4.38, 36.34], [-7.24, 2.91, 36.21], [-2.37, 0.1, 36.21], [-9.6, 2.87, 35.01], [-0.01, 0.1, 34.77], [-4.72, 0.14, 35.0], [-4.88, 2.91, 34.77], [-6.44, 4.39, 34.83], [-3.13, 1.62, 34.86], [-1.57, 4.17, 34.83], [-8.01, 1.39, 34.86], [-7.19, 2.87, 33.55], [-2.34, 0.14, 33.55], [-0.71, 1.58, 33.41], [-8.88, 4.2, 33.41], [-5.58, 1.41, 33.41], [-4.02, 4.36, 33.39], [-2.38, 2.91, 33.24], [-7.24, 0.1, 33.25], [-4.7, 2.86, 32.05], [-4.92, 0.09, 31.83], [-9.53, 0.15, 32.05], [-0.03, 2.92, 31.83], [-1.56, 4.42, 31.93], [-8.0, 1.65, 31.94], [-6.45, 4.13, 31.92], [-3.15, 1.37, 31.94], [-2.33, 2.87, 30.59], [-7.21, 0.14, 30.59], [-5.6, 1.58, 30.51], [-4.02, 4.22, 30.49], [-0.72, 1.42, 30.51], [-8.88, 4.33, 30.49], [-7.27, 2.91, 30.3], [-2.4, 0.1, 30.3], [-9.63, 2.86, 29.15], [-0.05, 0.08, 29.01], [-4.74, 0.15, 29.14], [-4.93, 2.92, 29.01], [-6.49, 4.4, 28.97], [-3.18, 1.63, 29.0], [-1.62, 4.16, 28.98], [-8.05, 1.4, 29.0], [-7.24, 2.89, 27.58], [-2.39, 0.12, 27.58], [-0.76, 1.55, 27.61], [-8.93, 4.22, 27.57], [-5.63, 1.43, 27.61], [-4.06, 4.29, 27.58], [-2.41, 2.9, 27.32], [-7.29, 0.11, 27.32], [-4.86, 2.85, 26.32], [-4.87, 0.08, 26.27], [-9.67, 0.15, 26.31], [-0.09, 2.91, 26.25], [-1.6, 4.35, 26.05], [-8.13, 1.58, 26.11], [-6.47, 4.24, 26.05], [-3.27, 1.47, 26.11]], "relaxed_positions_A": [[-4.73, 5.12, 6.86], [-0.14, 2.35, 6.86], [-3.79, 3.54, 7.66], [-1.09, 0.77, 7.66], [-2.54, 2.12, 7.64], [-2.33, 4.9, 7.64], [-0.51, 0.87, 9.45], [-4.36, 3.64, 9.45], [-2.15, 2.78, 10.78], [-2.72, 0.01, 10.79], [-1.18, 1.32, 11.19], [-3.68, 4.09, 11.19], [-0.35, 4.97, 11.99], [-4.52, 2.2, 11.99], [-2.08, 1.14, 13.08], [-2.79, 3.91, 13.08], [-1.26, 4.81, 13.9], [-3.61, 2.03, 13.9], [-0.28, 3.34, 14.28], [-4.59, 0.57, 14.28], [-2.92, 2.5, 15.62], [-1.95, 5.27, 15.62], [-4.59, 4.43, 16.96], [-0.28, 1.66, 16.96], [-3.61, 2.97, 17.34], [-1.26, 0.19, 17.34], [-2.79, 1.09, 18.16], [-2.08, 3.86, 18.16], [-4.5, 2.8, 19.26], [-0.36, 0.03, 19.25], [-3.69, 0.92, 20.03], [-1.17, 3.69, 20.05], [-2.72, 5.01, 20.46], [-2.15, 2.23, 20.46], [-0.53, 4.13, 21.8], [-4.35, 1.4, 21.77], [-2.07, 0.56, 23.28], [-2.77, 3.32, 23.37], [-1.23, 4.46, 23.53], [-3.64, 1.66, 23.48], [-0.35, 2.64, 24.22], [-4.44, 5.42, 24.12], [-9.59, 5.12, 6.86], [-5.01, 2.35, 6.86], [-8.66, 3.54, 7.66], [-5.95, 0.77, 7.66], [-7.41, 2.12, 7.64], [-7.2, 4.9, 7.64], [-5.38, 0.87, 9.45], [-9.22, 3.64, 9.45], [-7.02, 2.78, 10.78], [-7.58, 0.01, 10.79], [-6.05, 1.32, 11.19], [-8.55, 4.09, 11.19], [-5.22, 4.97, 11.99], [-9.38, 2.2, 11.99], [-6.95, 1.14, 13.08], [-7.65, 3.91, 13.08], [-6.13, 4.81, 13.9], [-8.48, 2.03, 13.9], [-5.14, 3.34, 14.28], [-9.46, 0.57, 14.28], [-7.79, 2.5, 15.62], [-6.82, 5.27, 15.62], [-9.46, 4.43, 16.96], [-5.14, 1.66, 16.96], [-8.48, 2.97, 17.34], [-6.13, 0.19, 17.34], [-7.65, 1.09, 18.16], [-6.95, 3.86, 18.16], [-9.39, 2.8, 19.25], [-5.22, 0.02, 19.26], [-8.53, 0.92, 20.04], [-6.02, 3.7, 20.15], [-7.59, 4.99, 20.45], [-7.03, 2.21, 20.47], [-5.46, 4.1, 21.86], [-9.24, 1.35, 21.78], [-6.99, 0.5, 23.39], [-7.64, 3.26, 23.24], [-6.12, 4.42, 23.76], [-8.49, 1.67, 23.48], [-5.24, 2.54, 24.25], [-9.37, 5.4, 24.24], [-7.24, 3.08, 38.86], [-2.38, 0.33, 38.85], [-0.84, 1.75, 39.05], [-8.74, 4.44, 39.04], [-5.71, 1.68, 39.05], [-3.87, 4.53, 39.03], [-2.31, 3.11, 38.81], [-7.19, 0.3, 38.81], [-4.79, 3.1, 37.9], [-4.81, 0.32, 37.55], [-9.66, 0.33, 37.9], [-9.68, 3.1, 37.55], [-1.54, 4.55, 37.56], [-8.05, 1.71, 37.58], [-6.41, 4.42, 37.55], [-3.18, 1.72, 37.58], [-2.29, 3.09, 36.17], [-7.16, 0.34, 36.18], [-5.57, 1.81, 36.19], [-4.02, 4.38, 36.17], [-0.7, 1.62, 36.2], [-8.89, 4.59, 36.17], [-7.27, 3.12, 36.04], [-2.4, 0.31, 36.04], [-9.63, 3.07, 34.84], [-0.05, 0.3, 34.6], [-4.75, 0.35, 34.83], [-4.91, 3.12, 34.6], [-6.47, 4.59, 34.66], [-3.17, 1.83, 34.69], [-1.6, 4.38, 34.66], [-8.04, 1.6, 34.69], [-7.23, 3.08, 33.38], [-2.37, 0.35, 33.38], [-0.75, 1.79, 33.24], [-8.91, 4.41, 33.24], [-5.61, 1.62, 33.24], [-4.05, 4.57, 33.22], [-2.41, 3.12, 33.07], [-7.27, 0.31, 33.08], [-4.74, 3.07, 31.88], [-4.95, 0.3, 31.66], [-9.56, 0.36, 31.88], [-0.06, 3.12, 31.66], [-1.6, 4.63, 31.76], [-8.03, 1.86, 31.77], [-6.48, 4.34, 31.75], [-3.18, 1.58, 31.77], [-2.42, 3.1, 30.42], [-7.23, 0.33, 30.39], [-5.61, 1.8, 30.34], [-4.05, 4.44, 30.34], [-0.75, 1.66, 30.35], [-8.9, 4.54, 30.34], [-7.29, 3.11, 30.11], [-2.41, 0.32, 30.11], [-9.63, 3.08, 28.95], [-0.08, 0.31, 28.88], [-4.81, 0.34, 28.97], [-4.9, 3.11, 28.84], [-6.49, 4.58, 28.79], [-3.21, 1.78, 28.81], [-1.63, 4.37, 28.82], [-8.07, 1.59, 28.81], [-7.31, 3.09, 27.4], [-2.38, 0.32, 27.39], [-0.77, 1.77, 27.45], [-8.94, 4.51, 27.43], [-5.66, 1.68, 27.42], [-4.07, 4.54, 27.42], [-2.42, 3.11, 27.21], [-7.26, 0.32, 27.16], [-4.73, 3.06, 26.18], [-4.95, 0.27, 26.05], [-9.78, 0.3, 26.17], [0.04, 3.06, 26.14], [-1.58, 4.5, 25.84], [-8.16, 1.72, 25.88], [-6.56, 4.36, 25.83], [-3.28, 1.66, 25.9]], "largest_force_eV_per_A": 0.072}, "notes_on_the_results": {"warnings": ["Alone, the slab of Nb₂O₅ has states deep in its gap, as a face that isn't fully reconstructed does. Its bare levels, the dipole and the work may therefore be far from a real surface's.", "In the joined cell, through much of the slab of MoN, some distances between neighbours have changed by about 0.3 Å beyond any strain, so it may no longer have the structure that is named."]}, "run_times": ["structure search with the learned potential PET-MAD and D3 (164 atoms): 647 s on 16 vCPUs (AMD EPYC).", "r²SCAN+rVV10 potentials and edges of a bulk crystal in our DFT code (14 atoms): 8 s on 16 vCPUs (Intel Xeon).", "HSE06 band edges of a bulk crystal in our DFT code (14 atoms): 19 s on 16 vCPUs (Intel Xeon).", "r²SCAN+rVV10 relaxation of a slab in our DFT code, 8 runs (80 to 164 atoms): 66 to 1,340 s each on 16 vCPUs (AMD EPYC, Intel Xeon).", "r²SCAN+rVV10 single point of a slab in our DFT code, 6 runs (80 to 164 atoms): 88 to 657 s each on 16 vCPUs (Intel Xeon).", "r²SCAN+rVV10 single point of a slab in our DFT code (164 atoms): 213 s on 60 vCPUs (AMD EPYC)."]}